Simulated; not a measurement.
{"series": "Adsorption of HCl on rutile SnO₂(110)", "what_changes": "how the surface is ended", "about": "These values are gathered from the members' own records, and the series may have further members that aren't given here. A pair of members is compared in the methods that have both. The methods disagree on it if two put it in opposite orders, each by more than any stated margin, and it's otherwise too close to tell if one is within that margin. Signs are counted likewise. A percentage is null where the mean size is within the margin. Agreement between methods doesn't show that they're right.", "quantities": [{"quantity": "adsorption energy, in eV", "methods_and_checks": ["Plane-wave PAW DFT, with one adsorbate in a periodic slab's cell. A learned potential proposed the poses, r²SCAN+rVV10 relaxed the best, and the other functionals took its lowest structure, which they relaxed again on metals and left as it was elsewhere, so another form may be lower in them. Each value is for the lowest structure found in which the adsorbate stays whole, counted from the clean slab and the free adsorbate, and is negative for binding. A member that reacted in every start, or in effect in its lowest structure, is missing. Reactions weren't searched for and no barrier was calculated, so a member with no remark on a lower product may be only metastable too. Members can also differ in their cell, as each one's coverage shows, and unlike surfaces in their slab's thickness and in how fully they're ended."], "members": [{"member": "fluorinated rutile SnO₂(110), with 4.7 terminal F and 4.7 bridging F per nm²", "note": "0.8 per nm²; hydrogen-bonded; its class is unchecked against measurements", "r²SCAN+rVV10": -0.34, "rev-vdW-DF2": -0.28, "RPBE-D3": -0.26, "HSE06-D3": -0.33, "ωB97M-V": -0.31}, {"member": "hydroxylated rutile SnO₂(110), with 4.7 terminal OH and 4.7 bridging OH per nm²", "note": "0.8 per nm²; hydrogen-bonded; the search also met a lower product of a reaction, at -0.81 eV in r²SCAN+rVV10; its class is unchecked against measurements", "r²SCAN+rVV10": -0.54, "rev-vdW-DF2": -0.47, "RPBE-D3": -0.41, "HSE06-D3": -0.55, "ωB97M-V": -0.4}], "agreement": {"margin": 0.05, "all methods": {"on_each_member's_sign": {"agree": 2, "disagree": 0}, "on_each_pair's_order": {"agree": 1, "disagree": 0}}, "rev-vdW-DF2 against r²SCAN+rVV10": {"on_each_member's_sign": {"agree": 2, "disagree": 0}, "on_each_pair's_order": {"agree": 1, "disagree": 0}, "mean_difference": 0.065, "mean_absolute_difference_as_percent_of_the_mean_size": 14.8, "mean_absolute_difference_in_changes_between_members_as_percent_of_their_mean_size": 5.0}, "RPBE-D3 against r²SCAN+rVV10": {"on_each_member's_sign": {"agree": 2, "disagree": 0}, "on_each_pair's_order": {"agree": 1, "disagree": 0}, "mean_difference": 0.105, "mean_absolute_difference_as_percent_of_the_mean_size": 23.9, "mean_absolute_difference_in_changes_between_members_as_percent_of_their_mean_size": 25.0}, "HSE06-D3 against r²SCAN+rVV10": {"on_each_member's_sign": {"agree": 2, "disagree": 0}, "on_each_pair's_order": {"agree": 1, "disagree": 0}, "mean_difference": 0.0, "mean_absolute_difference_as_percent_of_the_mean_size": 2.3, "mean_absolute_difference_in_changes_between_members_as_percent_of_their_mean_size": 10.0}, "ωB97M-V against r²SCAN+rVV10": {"on_each_member's_sign": {"agree": 2, "disagree": 0}, "on_each_pair's_order": {"agree": 1, "disagree": 0}, "mean_difference": 0.085, "mean_absolute_difference_as_percent_of_the_mean_size": 19.3, "mean_absolute_difference_in_changes_between_members_as_percent_of_their_mean_size": 55.0}}}]}